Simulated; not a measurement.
{"material": "P3₁21 GaPO₄(0001) on P-3m1 CaMg₂Sb₂(0001)", "family": "junctions of semiconductors and insulators", "design": {"substrate": "CaMg2Sb2", "film": "GaPO4", "fit": 1}, "method": "One abrupt interface between two stoichiometric slabs in vacuum, at 0 K, with the film strained to the substrate. Indices are on the axes of each space group's standard setting. Each crystal was relaxed beforehand in r²SCAN+rVV10 in VASP. The learned potential PET-MAD ranked its faces and endings, and with D3 chose the arrangement, and but for magnetic metals and some other magnets set the film's thinning and inner displacements and each slab's far face, which DFT holds as they are. r²SCAN+rVV10 in our DFT code (PAW, 480 eV, dipole correction) relaxed up to 6 Å on each side of the interface, and the same atoms of each slab alone, for up to three pairs of endings. The values are those of the pair with the highest work of separation less the cost of its two cuts, which is the potential's less what the bare slabs gain in DFT. Band edges are those of the unstrained bulk crystals in HSE06, plus any spin–orbit shift from r²SCAN in VASP, lined up by the atoms' potentials in each slab's middle, and followed to the interface along any field there.", "check_against_measurements": {"summary": "The valence offsets were compared with published measurements on 103 pairs, whatever face was measured, and the conduction offsets on 40, many of them derived from measured gaps. They were 0.91 and 0.93 eV off (root mean square). Half of the valence offsets were within 0.38 eV, but 19 missed by over 1 eV, and the worst by 3.9 eV. Sorted afterwards, those with a face that is said to be made neutral by a partly filled plane, or with a warning of a field, did no better than predicting no change, and those with a gap of over 6 eV were about 1.2 eV off. The work and the dipole are unchecked. About a fifth of the library was added after this comparison: most of its magnets, ordered alloys and semimetals, every crystal of over 24 atoms, and those with Pr, Nd or a noble gas.", "properties": {"valence offset": {"bar": "missed, with a mean error in a change of 0.92 eV, against a bar of 0.35 and 1.76 for predicting no change", "least_change_taken_as_resolved": "0.95 eV"}, "conduction offset": {"bar": "missed, with a mean error in a change of 0.70 eV, against a bar of 0.35 and 1.42 for predicting no change", "least_change_taken_as_resolved": "0.95 eV"}}}, "warnings": ["Nothing tests how far the two crystals would react in time, or whether this interface could be grown. Other faces, endings or oxygen contents can give very different values."], "caution": "Some of these results are doubtful; see the notes after them.", "substrate": {"formula": "CaMg2Sb2", "space_group": "P-3m1", "lattice_lengths_A": [4.652, 4.652, 7.538], "face": "(0001)", "cells_in_the_ending": 1, "outer_planes_before_relaxing": "Mg, Sb at 0.9 Å, Ca at 2.8 Å", "on_the_relaxed_bare_face": "each element's outermost atom lies at a depth of 0.0 Å for Mg, 0.6 Å for Sb and 2.6 Å for Ca", "hse06_gap_eV": 1.17, "r2scan_rvv10_gap_without_spin_orbit_coupling_eV": 1.15, "spin_orbit_coupling_included": true, "bare_ionisation_energy_eV": 3.88, "bare_electron_affinity_eV": 2.7}, "film": {"formula": "GaPO4", "space_group": "P3_121", "lattice_lengths_A": [4.842, 4.842, 11.032], "face": "(0001)", "cells_in_the_ending": 2, "outer_planes_before_relaxing": "Ga, O₂ at 0.6 Å, O₂ at 1.4 Å, P₂ at 1.8 Å", "on_the_relaxed_bare_face": "each element's outermost atom lies at a depth of 0.0 Å for O, 1.2 Å for Ga and 1.3 Å for P", "note": "The lattice lengths are the unstrained crystal's, and the bare levels the strained film's.", "hse06_gap_eV": 6.71, "r2scan_rvv10_gap_without_spin_orbit_coupling_eV": 5.38, "spin_orbit_coupling_included": true, "bare_ionisation_energy_eV": 10.35, "bare_electron_affinity_eV": 3.63}, "fit": "2 cells of GaPO₄(0001) on 2 of CaMg₂Sb₂(0001), with [1-210] along [11-20], in 37.5 Å² and 102 atoms; the film is strained by −3.9% and −3.9% in the plane and +2.6% along its normal", "values": {"valence_offset_eV": -4.65, "conduction_offset_eV": 0.89, "work_of_separation_J_per_m2": 2.3, "shortest_distance_across_A": 1.94, "interface_dipole_eV": 1.82, "alignment": "straddling (type I), with the lower conduction edge in CaMg₂Sb₂ and the higher valence edge in CaMg₂Sb₂"}, "standard_errors": {"valence_offset_eV": 0.05, "conduction_offset_eV": 0.05, "interface_dipole_eV": 0.05}, "definitions": {"valence_offset_eV": "The film's valence edge less the substrate's.", "conduction_offset_eV": "The film's conduction edge less the substrate's.", "work_of_separation_J_per_m2": "The energy to part the interface into two relaxed slabs, with the film still strained.", "shortest_distance_across_A": "The shortest distance between an atom of the substrate and one of the film.", "interface_dipole_eV": "How far joining raises the film's levels against the substrate's, from where a common vacuum level puts them.", "standard_errors": "Rough allowances for tied endings, a field in a slab, charge in r²SCAN's bands or a semimetal's gap on the k-mesh. They aren't statistical, and leave out the method's own error."}, "search": ["the learned potential PET-MAD, with D3's dispersion, relaxed 32 placings, and has a work of separation of 2.39 J/m² for this one", "CaMg₂Sb₂ ends, before relaxing and in one cell of its face, in Mg, Sb at 0.9 Å, Ca at 2.8 Å", "GaPO₄(0001) is made neutral by a partly filled outer plane, and ends, before relaxing and in 2 cells of its face, in Ga, O₂ at 0.6 Å, O₂ at 1.4 Å, P₂ at 1.8 Å", "GaPO₄ is chiral, and the search may have laid it in either hand"], "other_endings": [], "bonding": "shortest distance across 1.94 Å (O–Mg, the film's atom first); contacts within 1.17 times their covalent radii and 0.7 Å of both atoms' shortest: O–Mg 13.3 per nm² at 1.94–2.11 Å, P–Mg 2.7 per nm² at 2.59 Å, Ga–Sb 5.3 per nm² at 2.74–2.87 Å, Ga–Ca 2.7 per nm² at 3.19 Å", "structure": {"cell_A": [[4.652, 0.0, 0.0], [0.0, 8.057, 0.0], [0.0, 0.0, 57.6]], "symbols": "Mg Sb Ca Sb Mg Mg Sb Ca Sb Mg Mg Sb Ca Sb Mg Mg Sb Ca Sb Mg Mg Sb Ca Sb Mg Mg Sb Ca Sb Mg Ga O O O O P P O O O O Ga Ga O O O O P P O O O O Ga Ga O O O O P P O O O O Ga Ga O O O O P P O O O O Ga Ga O O O O P P O O O O Ga Ga O O O O P P O O O O Ga", "substrate_atoms": 30, "positions_from_the_learned_potential_A": [[2.32, 1.35, 7.11], [4.65, 2.69, 7.7], [0.0, 0.0, 9.66], [2.33, 1.34, 11.49], [4.65, 2.69, 12.41], [2.33, 1.34, 14.39], [4.65, 2.69, 15.32], [0.0, 0.0, 17.17], [2.33, 1.34, 19.02], [4.65, 2.69, 19.95], [2.33, 1.34, 21.93], [0.0, 2.69, 22.86], [4.63, 0.0, 24.65], [2.31, 1.2, 26.61], [1.62, 2.82, 28.8], [4.65, 5.38, 7.11], [2.32, 6.72, 7.7], [2.33, 4.03, 9.66], [0.0, 5.37, 11.49], [2.33, 6.71, 12.41], [0.0, 5.37, 14.39], [2.33, 6.71, 15.32], [2.33, 4.03, 17.17], [0.0, 5.37, 19.02], [2.33, 6.71, 19.95], [0.0, 5.37, 21.93], [2.32, 6.71, 22.82], [2.36, 3.97, 24.71], [0.13, 5.44, 26.36], [2.56, 5.66, 27.8], [3.81, 4.17, 49.85], [2.56, 2.78, 50.49], [4.07, 5.92, 50.26], [2.29, 4.28, 48.73], [4.53, 0.09, 48.99], [1.83, 2.82, 49.12], [3.98, 6.72, 48.87], [0.27, 2.83, 49.07], [2.54, 6.85, 48.37], [2.3, 1.75, 48.12], [0.02, 5.69, 47.91], [4.01, 1.37, 47.43], [1.75, 5.6, 47.24], [4.6, 8.02, 46.47], [2.16, 4.06, 46.35], [4.04, 2.54, 45.92], [1.77, 6.53, 45.63], [3.2, 3.66, 45.28], [0.87, 7.69, 45.28], [1.75, 0.84, 44.93], [4.08, 4.87, 44.93], [2.36, 3.37, 44.03], [0.04, 7.4, 44.03], [1.69, 1.82, 43.39], [4.01, 5.85, 43.39], [0.01, 2.02, 42.75], [2.33, 6.04, 42.75], [2.51, 1.27, 41.85], [0.18, 5.3, 41.85], [3.99, 1.43, 41.5], [1.67, 5.46, 41.5], [4.55, 0.05, 41.13], [2.22, 4.08, 41.13], [4.2, 2.35, 40.29], [1.87, 6.37, 40.29], [3.16, 3.66, 39.61], [0.84, 7.69, 39.61], [1.89, 0.95, 38.95], [4.22, 4.98, 38.95], [2.23, 3.23, 38.09], [4.55, 7.26, 38.09], [1.67, 1.85, 37.73], [3.99, 5.88, 37.73], [0.19, 2.06, 37.37], [2.52, 6.09, 37.37], [2.34, 1.22, 36.52], [0.01, 5.25, 36.52], [4.01, 1.47, 35.85], [1.68, 5.5, 35.85], [4.63, 7.96, 35.18], [2.3, 3.94, 35.18], [4.12, 2.49, 34.33], [1.79, 6.52, 34.33], [3.19, 3.66, 33.97], [0.87, 7.69, 33.96], [1.79, 0.79, 33.56], [4.09, 4.83, 33.57], [2.32, 3.4, 32.72], [4.64, 7.43, 32.74], [1.6, 1.85, 32.1], [3.89, 5.9, 32.12], [4.52, 1.84, 31.54], [2.22, 6.18, 31.48], [2.37, 1.71, 30.38], [0.07, 5.43, 30.55], [3.93, 1.6, 30.13], [1.52, 5.76, 30.19], [4.25, 0.21, 29.58], [2.16, 4.55, 29.48], [4.36, 2.68, 29.16], [1.68, 6.86, 29.11], [0.32, 7.88, 27.82]], "relaxed_positions_A": [[2.32, 1.35, 7.11], [4.65, 2.69, 7.7], [0.0, 0.0, 9.66], [2.33, 1.34, 11.49], [4.65, 2.69, 12.41], [2.33, 1.34, 14.39], [4.65, 2.69, 15.32], [0.0, 0.0, 17.17], [2.33, 1.34, 19.02], [4.65, 2.69, 19.95], [2.33, 1.34, 21.93], [0.01, 2.68, 22.87], [4.65, -0.03, 24.62], [2.33, 1.19, 26.67], [1.6, 2.86, 28.8], [4.65, 5.38, 7.11], [2.32, 6.72, 7.7], [2.33, 4.03, 9.66], [0.0, 5.37, 11.49], [2.33, 6.71, 12.41], [0.0, 5.37, 14.39], [2.33, 6.71, 15.32], [2.33, 4.03, 17.17], [0.0, 5.37, 19.02], [2.33, 6.71, 19.95], [0.0, 5.37, 21.93], [2.33, 6.7, 22.83], [2.38, 3.98, 24.72], [0.14, 5.4, 26.43], [2.56, 5.7, 27.86], [3.78, 4.19, 49.88], [2.54, 2.79, 50.52], [4.05, 5.93, 50.29], [2.26, 4.29, 48.77], [4.51, 0.11, 49.02], [1.81, 2.84, 49.15], [3.96, 6.74, 48.9], [0.25, 2.85, 49.1], [2.51, 6.87, 48.41], [2.28, 1.77, 48.16], [-0.0, 5.71, 47.94], [3.99, 1.39, 47.46], [1.73, 5.62, 47.27], [4.58, 8.04, 46.5], [2.14, 4.08, 46.38], [4.02, 2.56, 45.95], [1.75, 6.55, 45.67], [3.17, 3.68, 45.31], [0.85, 7.71, 45.31], [1.73, 0.86, 44.96], [4.06, 4.88, 44.96], [2.34, 3.39, 44.07], [0.02, 7.42, 44.07], [1.66, 1.84, 43.42], [3.99, 5.87, 43.42], [-0.02, 2.03, 42.78], [2.31, 6.06, 42.78], [2.49, 1.29, 41.88], [0.16, 5.32, 41.88], [3.97, 1.45, 41.53], [1.65, 5.48, 41.53], [4.53, 0.07, 41.16], [2.2, 4.1, 41.16], [4.18, 2.37, 40.32], [1.85, 6.39, 40.32], [3.14, 3.68, 39.64], [0.81, 7.71, 39.64], [1.87, 0.97, 38.98], [4.2, 5.0, 38.98], [2.2, 3.25, 38.13], [4.53, 7.28, 38.13], [1.64, 1.87, 37.77], [3.97, 5.9, 37.77], [0.17, 2.08, 37.4], [2.49, 6.11, 37.4], [2.32, 1.24, 36.55], [-0.01, 5.26, 36.55], [3.98, 1.49, 35.88], [1.66, 5.52, 35.88], [4.61, 7.98, 35.21], [2.28, 3.96, 35.21], [4.09, 2.51, 34.37], [1.77, 6.54, 34.37], [3.16, 3.68, 33.99], [0.84, 7.71, 33.99], [1.77, 0.81, 33.59], [4.07, 4.85, 33.6], [2.28, 3.41, 32.76], [4.6, 7.44, 32.78], [1.58, 1.86, 32.11], [3.88, 5.92, 32.13], [4.49, 1.86, 31.58], [2.19, 6.2, 31.54], [2.36, 1.73, 30.41], [0.06, 5.45, 30.58], [3.92, 1.61, 30.17], [1.51, 5.79, 30.22], [4.23, 0.22, 29.63], [2.16, 4.57, 29.53], [4.35, 2.69, 29.2], [1.67, 6.89, 29.16], [0.23, 7.91, 27.8]], "largest_force_eV_per_A": 0.044}, "notes_on_the_results": {"warnings": ["The slab of GaPO₄ carries a field, by which its levels are put 0.34 eV lower at the interface than in its middle. The values are less sure for that.", "Alone, the slab of GaPO₄ has states deep in its gap, as a face that isn't fully reconstructed does. Its bare levels, the dipole and the work may therefore be far from a real surface's, and so may the line-up where the crystals hardly bond.", "The joined cell has rearranged, moving an atom of Mg in CaMg₂Sb₂ by 2.1 Å, and another search could end elsewhere.", "The crystals have begun to react or mix, and the values include that. These atoms have lost at least half of their shortest bonds to their own crystal, and are bonded to the other: 1 Mg of CaMg₂Sb₂ (from Sb to O).", "Alone, the slab of GaPO₄ has rearranged, moving an atom of Ga by 1.9 Å. Its bare levels are that slab's, and the work is measured against it."]}, "run_times": ["structure search with the learned potential PET-MAD and D3 (102 atoms): 463 s on 16 vCPUs (AMD EPYC).", "r²SCAN+rVV10 potentials and edges of a bulk crystal in our DFT code, 2 runs (5 to 18 atoms): 6 to 11 s each on 16 vCPUs (AMD EPYC, Intel Xeon).", "HSE06 band edges of a bulk crystal in our DFT code, 2 runs (5 to 18 atoms): 7 to 16 s each on 16 vCPUs (AMD EPYC).", "r²SCAN+rVV10 relaxation of a slab in our DFT code, 3 runs (30 to 102 atoms): 42 to 201 s each on 16 vCPUs (AMD EPYC, Intel Xeon).", "r²SCAN+rVV10 single point of a slab in our DFT code, 3 runs (30 to 102 atoms): 38 to 153 s each on 16 vCPUs (AMD EPYC, Intel Xeon)."]}